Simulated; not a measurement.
{"film": "amorphous InGaZnO₄ of low density (5.53 g/cm³)", "defect": "an oxygen vacancy", "series": "Oxygen vacancies in amorphous InGaZnO₄ of low density (5.53 g/cm³), from site to site", "method": "Plane-wave PAW DFT in our DFT code, at the one k-point (¼, ¼, ¼) and at the film's own fixed lattice. r²SCAN found the structures, with the middle of a smooth cutoff at 330 eV in the searches and then at 540 eV. HSE06, DD-PBE0 and HISS are single points at those structures, at 510 eV. DD-PBE0 has 1/ε∞ = 0.292 of exact exchange, by the film's calculated ε∞, and HISS is a double range-separated hybrid. An even number of electrons was relaxed without spin, and then tested for a lower magnetic state in r²SCAN, but in the hybrids only at saddles with a narrow gap. \"HSE06, relaxed\" is no single point, but has each structure converged again in HSE06. At each charge DFT relaxed starting structures about the site, and for a full shell that stayed there a learned potential proposed more. The lowest form at the site was taken, which needn't be the lowest in the cell. Where hops were searched, it then settled, step by step, into any lower minimum that it reaches with its electrons kept, either over less than 0.2 eV or, if that minimum is no hop away, by a way no higher than its lowest hop. Values are for the settled form unless they say otherwise. A vacancy lies at that O site of the perfect film which is left over when all O are matched to those by the least movement, so it can move while trapped electrons stay on some of the same metals. An ionised one often settles at another site, and its main level then includes that move. Annealing, which wasn't done, would let an ionised one find lower sites and the glass close up further about it, and so raise its levels. A hop moves an O or H by over 1.5 Å to another site, or changes what an H is bonded to. It keeps any trapped electrons at every minimum and saddle on its way, and in r²SCAN has a barrier back of at least 0.15 eV. Its barrier is r²SCAN's highest saddle over the start, with no zero-point energy or correction for images. Where it has several, those within 0.1 eV of that one were tested too, and some lower ones, as where its prefactor is large. Its rate adds the waiting time over any of them that lengthens the wait by a quarter or more in some method. An untested one may still be the slowest. A rate is along that one way, and counts no time in any minimum but the start. A hop's end may fall further. A single hop may be undone, so these aren't the activation energies of diffusion. Climbing-image nudged elastic bands (NEBs) ran towards the likeliest neighbouring minima. A saddle was sought at each hump, and any that converged was relaxed down both sides, until saddles, or NEBs with no hump, joined the two ends, or a few rounds had run. The lowest hops found are given, with each sort of end in turn. Rates are from harmonic transition-state theory with quantum modes and no thermal expansion, times Skodje and Truhlar's tunnelling factor for a parabolic barrier. A prefactor is one saddle's rate divided by exp(−barrier/kT), so it includes the zero-point energy, which the barrier leaves out. Every method's rate has r²SCAN's prefactor, in which any other mode within 15 cm⁻¹ of zero counts as 15. The modes are the whole cell's, at the lower cutoff. Structures and charges are r²SCAN's. In, Ga and Zn count as bonded to O within 2.65, 2.35 and 2.5 Å, and to H within 2.45, 2.2 and 2.25. A bond to O is broken or made if it passes that by 0.15 Å on both sides. Coordinates are in Å from the O, the vacant site, the H or the middle of two H.", "film's_making": "The film is modelled by 8 cubic, periodic and stoichiometric cells of 168 atoms, with no surface and no hydrogen of their own. A learned potential cooled each from a melt, at 10 K/ps from 1,900 to 700 K, in a swollen box that it then released, which left it less dense, with wider voids. r²SCAN relaxed the cells to zero pressure, though a cube keeps a shear stress of about 1 GPa, and aged them: it put a vacancy (neutral, and +2) or a proton at each O, or a hydride beside each metal atom, relaxed, undid that and relaxed again, and kept any form that was over 0.04 eV lower with no O–O or metal–metal bond. A wider search can still find lower ones. A sputtered or ALD film isn't made so, and its structure may differ.", "known_errors": "At 34 sites r²SCAN's search was repeated with twice the effort and another seed. Of their 50 lowest barriers, 37 stayed within 0.05 eV. The rest moved by a median of 24%, and three several-fold, mostly as the defect began in another form. At the full cutoff and with opposite finite differences, 12 hops' r²SCAN prefactors moved by 0.08 of a decade (root mean square; 20%), but the harmonic approximation itself wasn't tested. Converged again in cells eight times as large, in r²SCAN at the lower cutoff, 61 barriers moved by 0.10 eV (root mean square; 12% of their mean), and most where the defect rearranges the film widely. Nine more had saddles whose filled level lay over r²SCAN's conduction edge or within 0.3 eV of it, and at least four of those ionised. Even with their electrons kept at the defect, the nine fell by 25% on average (17% in HSE06 at those structures), and two by over 75%. At the same structures, 31 r²SCAN barriers differed in VASP by 0.05 eV (root mean square; 6%). Against the RPA at the same structures, 36 barriers of defects with H were on average 12% lower in r²SCAN, and 7 to 8% in HSE06 and DD-PBE0, while HISS's scattered by 12%. For 24 of bare vacancies, the root mean square difference was 5% in HSE06 and DD-PBE0, 10% in r²SCAN and 14% in HISS. ", "lab_check": "We found no measured barrier or rate that is known to be this defect's, so these values are unchecked. Models of films' anneals and transistors' drift that were built on like calculations have missed their tests against measurements.", "cell": {"atoms": "In24 Ga24 Zn24 O96", "side_Å": 13.16, "film's_density_g/cm³": 5.53}, "site": "cell 4, site 86 (InGaZn), an O that was chosen at random, apart from its cell's others", "charges": [{"charge": "+2", "start": {"vacant_O_site_in_the_perfect_film": {"its_metals_(and_how_many_O_each_has)": "Ga at 1.81 Å (4 O), Zn at 1.92 Å (5 O), In at 2.13 Å (5 O)", "Bader_charge_e": -1.3, "electron's_potential_energy_over_the_mean_at_O_eV": -0.04}}, "search": "18 relaxations at neighbouring places, 55 NEBs and 69 saddles", "hops": [{"hop": "the vacancy moves", "saddles_on_the_way": 2, "film's_change": {"furthest_move": "O by 2.25 Å", "move_over_0.5_Å": "5 O", "bonds_broken": "1 In–O, 1 Ga–O and 2 Zn–O", "bonds_made": "1 In–O, 1 Ga–O and 2 Zn–O"}, "saddle": {"its_unstable_mode_moves_most": "O", "moving_O's_metals": "Ga at 1.81 Å (4 O), Zn at 1.88 Å (4 O), In at 2.45 Å (6 O)", "atoms_within_3.5_Å_of_the_moving_O_xyz": "O 0.00 0.00 0.00; Ga -0.94 -1.15 -1.03; Zn 0.92 1.52 -0.63; In 1.09 0.39 2.15; O 2.45 0.86 0.54; O -0.67 -0.77 2.50; O -2.44 -0.11 -1.36; In -2.01 0.73 1.95; Zn -2.05 1.87 -1.28; O -0.04 -1.49 -2.71; O -0.14 2.28 -2.09; O -1.20 -2.86 -0.44; O -0.33 1.99 2.56; In 3.30 -0.74 -0.45; O 1.04 3.24 0.32; O -2.26 2.54 0.60", "imaginary_wavenumber_cm⁻¹": 84}, "end": {"metals_about_the_emptied_site": "In2GaZn"}, "end_over_the_start_eV": {"r²SCAN": -1.22, "HSE06": -1.31, "DD-PBE0": -1.33, "HISS": -1.38, "HSE06, relaxed": -1.29}, "barrier_eV": {"r²SCAN": 0.62, "HSE06": 0.64, "DD-PBE0": 0.64, "HISS": 0.63, "HSE06, relaxed": 0.66}, "barrier's_range_across_methods": {"eV": 0.04, "percent_of_their_mean": 6}, "zero-point_change_eV": 0.0, "other_saddles_that_slow_it": [{"over_r²SCAN's_highest_eV": {"r²SCAN": -0.08, "HSE06": -0.04, "DD-PBE0": -0.03, "HISS": 0.04}, "imaginary_wavenumber_cm⁻¹": 78, "zero-point_change_eV": -0.03, "prefactor_THz": {"100 °C": 13.0, "250 °C": 12.0, "400 °C": 11.0}}], "rates": {"100 °C": {"prefactor_THz": 4.1, "log10_of_the_rate_per_second": {"r²SCAN": 4.2, "HSE06": 4.0, "DD-PBE0": 3.9, "HISS": 3.8, "HSE06, relaxed": 3.7}, "range_in_decades": 0.5}, "250 °C": {"prefactor_THz": 4.3, "log10_of_the_rate_per_second": {"r²SCAN": 6.6, "HSE06": 6.4, "DD-PBE0": 6.4, "HISS": 6.3, "HSE06, relaxed": 6.2}, "range_in_decades": 0.4}, "400 °C": {"prefactor_THz": 4.3, "log10_of_the_rate_per_second": {"r²SCAN": 7.9, "HSE06": 7.8, "DD-PBE0": 7.8, "HISS": 7.7, "HSE06, relaxed": 7.6}, "range_in_decades": 0.3}}, "notes": ["Its rates count the other saddle given too, while the barrier and the prefactor beside them are those of r²SCAN's highest alone. A height over it is from single points at both saddles, as the search left them, with spin tested only at a narrow gap. Relaxed HSE06 takes HSE06's."]}, {"hop": "the vacancy moves", "saddles_on_the_way": 4, "at_the_highest": "a rearrangement on the way", "film's_change": {"furthest_move": "In by 1.82 Å", "move_over_0.5_Å": "3 In, 8 O, 1 Ga and 1 Zn", "bonds_broken": "5 In–O, 1 Ga–O and 4 Zn–O", "bonds_made": "7 In–O, 1 Ga–O and 4 Zn–O"}, "saddle": {"its_unstable_mode_moves_most": "In", "moving_O's_metals": "Ga at 1.81 Å (4 O), In at 2.06 Å (5 O)", "atoms_within_3.5_Å_of_the_moving_O_xyz": "O 0.00 0.00 0.00; Ga -1.37 -1.15 -0.29; In 1.38 -0.36 1.49; In -0.42 2.49 0.97; O 2.80 0.70 0.18; O 0.54 1.39 2.49; O -2.62 -0.09 -1.25; O 1.79 0.09 -2.42; In 2.03 1.85 -1.33; O 0.72 -2.42 1.96; O -0.96 -2.95 -0.78; In 2.84 -1.22 -1.07; O -2.19 1.76 1.73; O -1.67 2.83 -0.80; O -2.67 -1.91 0.81; Ga -2.44 1.59 -1.92", "imaginary_wavenumber_cm⁻¹": 58}, "end": {"metals_about_the_emptied_site": "InGaZn2"}, "end_over_the_start_eV": {"r²SCAN": -0.1, "HSE06": -0.1, "DD-PBE0": -0.1, "HISS": -0.04, "HSE06, relaxed": -0.08}, "barrier_eV": {"r²SCAN": 0.87, "HSE06": 0.93, "DD-PBE0": 0.96, "HISS": 1.04, "HSE06, relaxed": 0.9}, "barrier's_range_across_methods": {"eV": 0.17, "percent_of_their_mean": 18}, "zero-point_change_eV": -0.04, "other_saddles_that_slow_it": [{"over_r²SCAN's_highest_eV": {"r²SCAN": -0.08, "HSE06": -0.07, "DD-PBE0": -0.07, "HISS": -0.04}, "imaginary_wavenumber_cm⁻¹": 87, "zero-point_change_eV": -0.03, "prefactor_THz": {"100 °C": 23.0, "250 °C": 22.0, "400 °C": 22.0}}, {"over_r²SCAN's_highest_eV": {"r²SCAN": -0.16, "HSE06": -0.11, "DD-PBE0": -0.1, "HISS": -0.06}, "imaginary_wavenumber_cm⁻¹": 34, "zero-point_change_eV": -0.05, "prefactor_THz": {"100 °C": 62.0, "250 °C": 56.0, "400 °C": 54.0}}], "rates": {"100 °C": {"prefactor_THz": 54.0, "log10_of_the_rate_per_second": {"r²SCAN": 1.9, "HSE06": 1.0, "DD-PBE0": 0.7, "HISS": -0.6, "HSE06, relaxed": 1.4}, "range_in_decades": 2.5}, "250 °C": {"prefactor_THz": 51.0, "log10_of_the_rate_per_second": {"r²SCAN": 5.2, "HSE06": 4.5, "DD-PBE0": 4.3, "HISS": 3.3, "HSE06, relaxed": 4.8}, "range_in_decades": 1.8}, "400 °C": {"prefactor_THz": 50.0, "log10_of_the_rate_per_second": {"r²SCAN": 7.0, "HSE06": 6.5, "DD-PBE0": 6.3, "HISS": 5.5, "HSE06, relaxed": 6.6}, "range_in_decades": 1.5}}, "notes": ["Its rates count the other saddles given too, while the barrier and the prefactor beside them are those of r²SCAN's highest alone. A height over it is from single points at both saddles, as the search left them, with spin tested only at a narrow gap. Relaxed HSE06 takes HSE06's."]}, {"hop": "the vacancy moves", "saddles_on_the_way": 4, "film's_change": {"furthest_move": "O by 2.25 Å", "move_over_0.5_Å": "15 O, 5 In and 2 Ga", "bonds_broken": "7 In–O, 1 Ga–O and 3 Zn–O", "bonds_made": "7 In–O, 1 Ga–O and 3 Zn–O"}, "saddle": {"its_unstable_mode_moves_most": "O", "moving_O's_metals": "Zn at 1.90 Å (4 O), In at 2.03 Å (4 O), In at 2.16 Å (5 O)", "atoms_within_3.5_Å_of_the_moving_O_xyz": "O 0.00 0.00 0.00; Zn -1.03 1.60 -0.09; In 1.71 -1.05 -0.30; In -0.94 -0.81 1.77; O -2.48 0.33 0.55; Ga -0.75 -0.28 -2.73; O 2.87 0.44 -1.14; O -0.57 -2.84 1.27; O 1.03 -0.74 -2.91; O -1.92 -1.46 -2.07; O 2.19 -1.74 1.52; Ga -3.09 -1.02 -0.63; O 1.29 -2.93 -1.19", "imaginary_wavenumber_cm⁻¹": 87}, "end": {"metals_about_the_emptied_site": "In3Zn"}, "end_over_the_start_eV": {"r²SCAN": -0.04, "HSE06": 0.02, "DD-PBE0": 0.01, "HISS": 0.06, "HSE06, relaxed": 0.03}, "barrier_eV": {"r²SCAN": 0.92, "HSE06": 1.0, "DD-PBE0": 0.99, "HISS": 1.04, "HSE06, relaxed": 1.02}, "barrier's_range_across_methods": {"eV": 0.12, "percent_of_their_mean": 12}, "zero-point_change_eV": 0.01, "other_saddles_that_slow_it": [{"over_r²SCAN's_highest_eV": {"r²SCAN": -0.05, "HSE06": -0.07, "DD-PBE0": -0.03, "HISS": 0.0}, "imaginary_wavenumber_cm⁻¹": 58, "zero-point_change_eV": -0.04, "prefactor_THz": {"100 °C": 54.0, "250 °C": 51.0, "400 °C": 50.0}}], "rates": {"100 °C": {"prefactor_THz": 10.0, "log10_of_the_rate_per_second": {"r²SCAN": 0.6, "HSE06": -0.5, "DD-PBE0": -0.4, "HISS": -1.1, "HSE06, relaxed": -0.8}, "range_in_decades": 1.7}, "250 °C": {"prefactor_THz": 11.0, "log10_of_the_rate_per_second": {"r²SCAN": 4.2, "HSE06": 3.4, "DD-PBE0": 3.5, "HISS": 3.0, "HSE06, relaxed": 3.2}, "range_in_decades": 1.2}, "400 °C": {"prefactor_THz": 12.0, "log10_of_the_rate_per_second": {"r²SCAN": 6.2, "HSE06": 5.6, "DD-PBE0": 5.6, "HISS": 5.2, "HSE06, relaxed": 5.4}, "range_in_decades": 0.9}}, "notes": ["Its rates count the other saddle given too, while the barrier and the prefactor beside them are those of r²SCAN's highest alone. A height over it is from single points at both saddles, as the search left them, with spin tested only at a narrow gap. Relaxed HSE06 takes HSE06's."]}]}, {"charge": "0", "start": {"vacant_O_site_in_the_perfect_film": {"its_metals_(and_how_many_O_each_has)": "Ga at 1.81 Å (4 O), Zn at 1.92 Å (5 O), In at 2.13 Å (5 O)", "Bader_charge_e": -1.3, "electron's_potential_energy_over_the_mean_at_O_eV": -0.04}, "trapped_electrons": {"of_the_highest_filled_level": "Ga with 3 O has 21% (and gains 0.77 e), Zn with 4 O has 13% (and gains 0.26 e), In with 4 O has 7% (and gains 0.20 e)", "closest_of_those_metals": "Ga–Zn at 2.61 Å, against 3.17 in the perfect film"}}, "search": "12 relaxations at neighbouring places, 12 NEBs and 14 saddles", "ionising": "It can give electrons to the conduction band. In r²SCAN the lowest such way found has its top 1.28 eV over the start. That is only an upper bound, and has no rate, since the band lies well over its true edge at this k-point. That way is lower than any hop that was found at this charge, so in r²SCAN it would probably ionise first.", "hops": [{"hop": "the vacancy moves", "saddles_on_the_way": 2, "film's_change": {"furthest_move": "O by 2.02 Å", "move_over_0.5_Å": "2 O, 1 Zn and 2 Ga", "bonds_broken": "1 Ga–O and 1 Zn–O", "bonds_made": "2 In–O and 2 Zn–O"}, "saddle": {"its_unstable_mode_moves_most": "O", "moving_O's_metals": "Ga at 1.88 Å (4 O), Ga at 1.95 Å (3 O), Ga at 2.28 Å (4 O), In at 2.33 Å (5 O)", "atoms_within_3.5_Å_of_the_moving_O_xyz": "O 0.00 0.00 0.00; Ga 1.56 1.01 -0.33; Ga -1.70 -0.26 -0.92; Ga 0.37 -2.19 -0.52; In 0.57 -0.42 2.22; O 1.98 0.94 1.48; O 0.24 -2.31 1.31; O 2.72 -0.08 -1.29; O -2.85 -1.13 0.33; O -2.47 1.30 -1.54; O 2.04 2.46 -1.33", "imaginary_wavenumber_cm⁻¹": 152}, "end": {"trapped_electrons": {"of_the_highest_filled_level": "Ga with 3 O has 22% (and gains 0.66 e), Ga with 3 O has 17% (and gains 0.50 e)", "closest_of_those_metals": "Ga–Ga at 2.54 Å, against 3.15 in the perfect film"}, "metals_about_the_emptied_site": "Ga3"}, "end_over_the_start_eV": {"r²SCAN": 0.44, "HSE06": 0.51, "DD-PBE0": 0.55, "HISS": 0.69, "HSE06, relaxed": 0.51}, "barrier_eV": {"r²SCAN": 1.58, "HSE06": 1.75, "DD-PBE0": 1.85, "HISS": 2.11, "HSE06, relaxed": 1.74}, "barrier's_range_across_methods": {"eV": 0.52, "percent_of_their_mean": 29}, "zero-point_change_eV": -0.06, "other_saddles_that_slow_it": [{"over_r²SCAN's_highest_eV": {"r²SCAN": -0.09, "HSE06": 0.05, "DD-PBE0": 0.16, "HISS": 0.2}, "imaginary_wavenumber_cm⁻¹": 92, "zero-point_change_eV": -0.08, "prefactor_THz": {"100 °C": 350.0, "250 °C": 260.0, "400 °C": 240.0}}], "rates": {"100 °C": {"prefactor_THz": 40.0, "log10_of_the_rate_per_second": {"DD-PBE0": -12.6}}, "250 °C": {"prefactor_THz": 32.0, "log10_of_the_rate_per_second": {"DD-PBE0": -5.0}}, "400 °C": {"prefactor_THz": 29.0, "log10_of_the_rate_per_second": {"DD-PBE0": -0.9}}}, "notes": ["At the saddle, in r²SCAN, the highest filled level lies over the conduction edge or within 0.3 eV of it, so in a larger cell the band may take its electrons.", "Its rates count the other saddle given too, while the barrier and the prefactor beside them are those of r²SCAN's highest alone. A height over it is from single points at both saddles, as the search left them, with spin tested only at a narrow gap.", "It has no rate in HSE06, HISS and relaxed HSE06, where at another of its saddles the highest filled level lies over the conduction edge or within 0.3 eV of it."]}]}], "note_on_the_runs": "A run of rough relaxations has up to four, with the time of all and the steps of the longest.", "run_times": ["rough r²SCAN relaxations of a search, in our DFT code, 9 runs (167 atoms): 308 to 633 s each on 8 vCPUs (AMD EPYC).", "rough r²SCAN bands, with their saddles and descents, in our DFT code, 67 runs (167 atoms): 129 to 1,805 s each on 8 vCPUs (AMD EPYC, Intel Xeon).", "r²SCAN saddle search and single point, in our DFT code, 5 runs (167 atoms): 301 to 454 s each on 8 vCPUs (AMD EPYC).", "single points in HSE06, DD-PBE0, HISS, with the search for lower states, in our DFT code, 6 runs (167 atoms): 39 to 100 s each on one H200.", "HSE06 saddle search and single point, in our DFT code, 3 runs (167 atoms): 29 to 32 s each on one H200.", "r²SCAN relaxation and single point, in our DFT code, 4 runs (167 atoms): 243 to 313 s each on 8 vCPUs (AMD EPYC).", "single points in HSE06, DD-PBE0, HISS, with the search for lower states, in our DFT code, 2 runs (167 atoms): 41 to 50 s each on one H100.", "HSE06 relaxation and single point, in our DFT code, 4 runs (167 atoms): 21 to 31 s each on one H200.", "the whole cell's rough r²SCAN force constants, by finite differences, in our DFT code, 5 runs (167 atoms): 179 to 204 s each on one H100.", "the whole cell's rough r²SCAN force constants, by finite differences, in our DFT code, 5 runs (167 atoms): 159 to 170 s each on one H200.", "HSE06 saddle search and single point, in our DFT code (167 atoms): 69 s on one H100.", "single points in r²SCAN, HSE06, DD-PBE0, HISS, with the search for lower states, in our DFT code, 10 runs (167 atoms): 42 to 212 s each on one H100."]}